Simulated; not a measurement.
{"material": "P6₃/mcm Y₅Ge₃(0001) on P2₁/c Ba₂Bi₂O₅(10-1)", "family": "metals on semiconductors and insulators", "design": {"substrate": "Ba2Bi2O5", "film": "Y5Ge3", "fit": 1}, "method": "One abrupt interface between two stoichiometric slabs in vacuum, at 0 K, with the film strained to the substrate. Indices are on the axes of each space group's standard setting. Each crystal was relaxed beforehand in r²SCAN+rVV10 in VASP. The learned potential PET-MAD ranked its faces and endings, and with D3 chose the arrangement, and but for magnetic metals and some other magnets set the film's thinning and inner displacements and each slab's far face, which DFT holds as they are. r²SCAN+rVV10 in our DFT code (PAW, 480 eV, dipole correction) relaxed up to 6 Å on each side of the interface, and the same atoms of each slab alone, for up to three pairs of endings. The values are those of the pair with the highest work of separation less the cost of its two cuts, which is the potential's less what the bare slabs gain in DFT. Band edges are those of the unstrained bulk crystals in HSE06, plus any spin–orbit shift from r²SCAN in VASP, lined up by the atoms' potentials in each slab's middle, and followed to the interface along any field there.", "check_against_measurements": {"summary": "The barriers were compared with published measurements on 249 pairs, whatever face was measured and with a pair's two barriers related by its measured gap, and were 0.45 eV off for electrons and 0.53 for holes (root mean square), with the largest misses on wide gaps. Their differences between two substrates under one metal beat predicting none, though for electrons only narrowly without the gaps of over 5 eV, but those between two metals on one substrate didn't: they were 0.44 eV off against 0.38, though 70% of those measured at 0.2 eV or more had the right sign. The works were compared with those of 62 pairs, mostly from liquid drops on ceramics or glass and then raised by 28% (the median by which the solid metals' calculated surface energies exceed their liquids' measured surface tensions), and were 0.76 J/m² too high on average, most of all on nitrides, SiC and diamond, and their differences were worse than predicting none (1.04 against 0.54 J/m²). The dipole is unchecked. Where two metals' barriers were calculated to differ by 0.65 eV or more, the measured difference was typically a third of that, so a ranking of metals is the calculation's, and may not hold in real contacts. The 25 electron barriers that were calculated at 0.6 eV or less, with 1.5 eV or more for holes, were 0.5 eV too low on average. About a fifth of the library was added after this comparison: most of its magnets, ordered alloys and semimetals, every crystal of over 24 atoms, and those with Pr, Nd or a noble gas. Eleven electron barriers with those metals, seven of them Cr's, were then 0.77 eV off, or 0.43 without Cr on BN, which was 2.2 eV too low. Three more were stopped unfinished.", "properties": {"electron barrier": {"bar": "missed, with an error in a change of substrate of 0.63 eV, against a bar of 0.40 and 1.31 for predicting no change", "least_change_taken_as_resolved": "0.65 eV"}, "hole barrier": {"bar": "missed, with an error in a change of substrate of 0.80 eV, against a bar of 0.40 and 1.71 for predicting no change", "least_change_taken_as_resolved": "0.8 eV"}}, "failed": {"a barrier's change between two metals on one substrate": "an error of 0.44 eV, against a bar of 0.40 and 0.38 for predicting no change", "work of separation": "an error in a change of 1.04 J/m², against a bar of 0.45 and 0.54 for predicting no change"}}, "known_limit": "Against measurements of liquid metals on crystals with a gap, this method's works of separation did worse than predicting no change. They are those of ideal, clean faces, and can be many times the measured ones, above all on diamond, SiC and nitrides.", "warnings": ["Nothing tests how far the two crystals would react in time, or whether this interface could be grown. Other faces, endings or oxygen contents can give very different values."], "caution": "Some of these results are doubtful; see the notes after them.", "substrate": {"formula": "Ba2Bi2O5", "space_group": "P2_1/c", "lattice_lengths_A": [7.339, 7.543, 6.07], "face": "(10-1)", "cells_in_the_ending": 1, "outer_planes_before_relaxing": "BaBiO, O at 0.4 Å, O at 0.8 Å, BiO at 1.2 Å", "on_the_relaxed_bare_face": "each element's outermost atom lies at a depth of 0.0 Å for Ba, 0.1 Å for O and 0.2 Å for Bi", "hse06_gap_eV": 2.73, "r2scan_rvv10_gap_without_spin_orbit_coupling_eV": 2.18, "spin_orbit_coupling_included": true, "bare_ionisation_energy_eV": 4.56, "bare_electron_affinity_eV": 1.83}, "film": {"formula": "Y5Ge3", "space_group": "P6_3/mcm", "lattice_lengths_A": [8.473, 8.473, 6.415], "face": "(0001)", "cells_in_the_ending": 1, "outer_planes_before_relaxing": "Y, Y₃Ge₃ at 1.6 Å (the cut goes through a plane of Y₂, and leaves it partly filled, with Y)", "on_the_relaxed_bare_face": "each element's outermost atom lies at a depth of 0.0 Å for Y and 1.4 Å for Ge", "note": "The lattice lengths are the unstrained crystal's, and the bare levels the strained film's.", "bare_work_function_eV": 2.49}, "fit": "2 cells of Y₅Ge₃(0001) on 2 of Ba₂Bi₂O₅(10-1), with [11-20] along [101], in 130.0 Å² and 208 atoms; the film is strained by +2.8% and +1.7% in the plane and −1.5% along its normal", "values": {"electron_barrier_eV": 0.06, "hole_barrier_eV": 2.66, "work_of_separation_J_per_m2": 2.63, "shortest_distance_across_A": 2.04, "interface_dipole_eV": 0.6}, "standard_errors": {"electron_barrier_eV": 0.2, "hole_barrier_eV": 0.2, "interface_dipole_eV": 0.2}, "definitions": {"electron_barrier_eV": "The substrate's conduction edge less the Fermi level.", "hole_barrier_eV": "The Fermi level less the substrate's valence edge.", "work_of_separation_J_per_m2": "The energy to part the interface into two relaxed slabs, with the film still strained.", "shortest_distance_across_A": "The shortest distance between an atom of the substrate and one of the film.", "interface_dipole_eV": "How far joining raises the film's levels against the substrate's, from where a common vacuum level puts them.", "standard_errors": "Rough allowances for tied endings, a field in a slab, charge in r²SCAN's bands or a semimetal's gap on the k-mesh. They aren't statistical, and leave out the method's own error."}, "search": ["the learned potential PET-MAD, with D3's dispersion, relaxed 64 placings of 3 pairs of endings, and has a work of separation of 2.67 J/m² for this one", "Ba₂Bi₂O₅ ends, before relaxing and in one cell of its face, in BaBiO, O at 0.4 Å, O at 0.8 Å, BiO at 1.2 Å", "Y₅Ge₃ ends, before relaxing and in one cell of its face, in Y, Y₃Ge₃ at 1.6 Å (the cut goes through a plane of Y₂, and leaves it partly filled, with Y)"], "other_endings": ["in the same DFT with Y₅Ge₃ ending in Y₂, Y₃Ge₃ at 1.6 Å, which ranks 0.08 J/m² behind: electron barrier 1.01 eV, hole barrier 1.72 eV, dipole −0.47 eV and work of separation 2.51 J/m², with a bare work function of 2.37 eV for Y₅Ge₃ and Y–O nearest across (its joined cell's furthest atom, of Bi, moved 3.59 Å; less sure, for a rearranged joined cell and the start of a reaction or of mixing)", "in the same DFT with Y₅Ge₃ ending in Y₃Ge₃, Y₂ at 1.6 Å, which ranks 1.41 J/m² behind: electron barrier 0.31 eV, hole barrier 2.42 eV, dipole +1.65 eV and work of separation 1.20 J/m², with a bare work function of 3.79 eV for Y₅Ge₃ and Y–O nearest across (its joined cell's furthest atom, of O, moved 1.18 Å)"], "bonding": "shortest distance across 2.04 Å (Y–O, the film's atom first); contacts within 1.17 times their covalent radii and 0.7 Å of both atoms' shortest: Y–O 10.8 per nm² at 2.04–2.43 Å, Ge–Bi 0.8 per nm² at 2.91 Å, Y–Bi 2.3 per nm² at 3.10–3.28 Å, Ge–Ba 1.5 per nm² at 3.47–3.61 Å", "structure": {"cell_A": [[0.0, 8.62, 0.0], [-15.085, 0.0, 0.0], [0.0, 0.0, 46.08]], "symbols": "O Ba Bi O O O Bi Ba O O Ba Bi O O O Bi Ba O O Ba Bi O O O Bi Ba O O Ba Bi O O O Bi Ba O O Ba Bi O O O Bi Ba O O Ba Bi O O O Bi Ba O O Ba Bi O O O Bi Ba O O Ba Bi O O O Bi Ba O O Ba Bi O O O Bi Ba O O Ba Bi O O O Bi Ba O O Ba Bi O O O Bi Ba O O Ba Bi O O O Bi Ba O O Ba Bi O O O Bi Ba O O Ba Bi O O O Bi Ba O O Ba Bi O O O Bi Ba O O Ba Bi O O O Bi Ba O Y Y Y Y Ge Ge Ge Y Y Y Y Y Ge Ge Ge Y Y Y Y Y Ge Ge Ge Y Y Y Y Y Ge Ge Ge Y Y Y Y Y Ge Ge Ge Y Y Y Y Y Ge Ge Ge Y Y Y Y Y Ge Ge Ge Y Y Y Y Y Ge Ge Ge Y", "substrate_atoms": 144, "positions_from_the_learned_potential_A": [[-6.08, 0.68, 6.75], [-6.88, 6.76, 6.63], [-5.06, 2.46, 6.86], [-4.56, 6.43, 7.15], [-7.22, 4.0, 7.25], [-3.28, 1.75, 7.73], [-2.95, 5.37, 7.79], [-0.78, 1.45, 7.99], [-1.68, 7.02, 7.97], [-5.55, 2.58, 9.0], [-4.36, 8.35, 8.95], [-6.71, 4.32, 9.3], [-6.91, 8.16, 9.46], [-3.62, 5.55, 9.79], [-0.7, 3.18, 10.1], [-0.92, 7.07, 10.27], [-3.23, 2.9, 10.53], [-2.04, 0.2, 10.55], [-5.77, 4.08, 11.59], [-6.96, 1.34, 11.63], [-4.69, 5.86, 11.86], [-4.44, 1.11, 12.02], [-7.54, 7.27, 12.35], [-3.11, 4.82, 12.68], [-2.85, 0.07, 12.84], [-0.58, 4.58, 13.07], [-1.77, 1.85, 13.11], [-5.54, 5.74, 14.13], [-4.35, 3.0, 14.17], [-6.62, 7.52, 14.4], [-6.88, 2.77, 14.56], [-3.77, 0.31, 14.89], [-0.66, 6.48, 15.22], [-0.92, 1.73, 15.38], [-3.19, 6.24, 15.61], [-2.0, 3.51, 15.65], [-5.77, 7.4, 16.67], [-6.96, 4.66, 16.71], [-4.69, 0.56, 16.94], [-4.44, 4.43, 17.09], [-7.54, 1.97, 17.43], [-3.11, 8.14, 17.76], [-2.85, 3.39, 17.92], [-0.58, 7.9, 18.15], [-1.77, 5.17, 18.19], [-5.54, 0.44, 19.21], [-4.35, 6.33, 19.25], [-6.62, 2.22, 19.48], [-6.88, 6.09, 19.63], [-3.77, 3.64, 19.97], [-0.66, 1.18, 20.3], [-0.92, 5.05, 20.46], [-3.23, 1.0, 20.66], [-2.05, 6.83, 20.76], [-5.72, 2.13, 21.93], [-6.92, 7.84, 21.76], [-4.77, 3.99, 21.93], [-4.43, 7.65, 22.08], [-7.3, 5.1, 22.5], [-3.26, 3.25, 23.15], [-2.64, 6.95, 22.84], [-0.7, 2.61, 23.28], [-1.92, 0.23, 23.0], [-6.04, 4.14, 25.64], [-4.22, 1.19, 24.6], [-7.52, 5.42, 24.66], [-6.87, 1.21, 25.52], [-4.64, 7.32, 26.43], [-0.63, 4.4, 25.46], [-0.75, 8.48, 26.4], [-3.38, 4.82, 25.66], [-2.98, 2.49, 26.24], [-13.63, 0.68, 6.75], [-14.43, 6.76, 6.63], [-12.61, 2.46, 6.86], [-12.11, 6.43, 7.15], [-14.77, 4.0, 7.25], [-10.82, 1.75, 7.73], [-10.5, 5.37, 7.79], [-8.33, 1.45, 7.99], [-9.22, 7.02, 7.97], [-13.09, 2.58, 9.0], [-11.9, 8.35, 8.95], [-14.25, 4.32, 9.3], [-14.46, 8.16, 9.46], [-11.16, 5.55, 9.79], [-8.25, 3.18, 10.1], [-8.46, 7.07, 10.27], [-10.78, 2.9, 10.53], [-9.58, 0.2, 10.55], [-13.32, 4.08, 11.59], [-14.5, 1.34, 11.63], [-12.24, 5.86, 11.86], [-11.98, 1.11, 12.02], [0.0, 7.27, 12.35], [-10.65, 4.82, 12.68], [-10.39, 0.07, 12.84], [-8.12, 4.58, 13.07], [-9.31, 1.85, 13.11], [-13.08, 5.74, 14.13], [-11.9, 3.0, 14.17], [-14.16, 7.52, 14.4], [-14.42, 2.77, 14.56], [-11.31, 0.31, 14.89], [-8.21, 6.48, 15.22], [-8.47, 1.73, 15.38], [-10.73, 6.24, 15.61], [-9.54, 3.51, 15.65], [-13.32, 7.4, 16.67], [-14.5, 4.66, 16.71], [-12.24, 0.56, 16.94], [-11.98, 4.43, 17.09], [0.0, 1.97, 17.43], [-10.65, 8.14, 17.76], [-10.39, 3.39, 17.92], [-8.12, 7.9, 18.15], [-9.31, 5.17, 18.19], [-13.08, 0.44, 19.21], [-11.9, 6.33, 19.25], [-14.16, 2.22, 19.48], [-14.42, 6.09, 19.63], [-11.31, 3.64, 19.97], [-8.21, 1.18, 20.3], [-8.47, 5.05, 20.46], [-10.73, 0.98, 20.59], [-9.37, 6.89, 20.69], [-13.3, 2.06, 21.87], [-14.39, 8.09, 21.72], [-12.24, 3.86, 22.05], [-11.96, 7.56, 21.6], [-0.26, 5.54, 22.57], [-10.67, 2.99, 23.08], [-10.49, 6.83, 22.82], [-8.21, 2.26, 23.18], [-9.6, 0.08, 23.09], [-13.29, 4.01, 24.41], [-11.89, 0.89, 24.55], [-14.42, 5.83, 24.53], [-14.52, 1.29, 25.15], [-12.05, 6.91, 24.38], [-9.34, 3.77, 27.41], [-9.79, 8.29, 27.56], [-10.99, 4.77, 25.47], [-12.03, 2.6, 26.5], [-4.8, 3.76, 39.45], [-7.96, 4.91, 37.86], [-2.21, 5.91, 37.85], [-4.21, 0.48, 37.86], [-5.15, 6.27, 38.01], [-2.42, 2.82, 38.01], [-6.81, 2.2, 38.01], [-7.3, 8.08, 36.7], [-4.8, 3.77, 36.38], [-4.14, 7.02, 34.86], [-9.82, 5.89, 34.87], [-7.97, 2.7, 34.87], [-6.92, 5.47, 34.92], [-9.79, 0.42, 34.91], [-5.23, 1.1, 34.92], [-4.8, 3.77, 33.34], [-7.3, 8.08, 33.34], [-7.88, 4.96, 31.93], [-2.26, 5.89, 31.73], [-4.2, 0.61, 31.66], [-5.28, 6.43, 31.5], [-2.28, 2.82, 31.76], [-6.89, 2.13, 32.05], [-7.58, 8.58, 29.9], [-5.03, 3.73, 29.99], [-4.01, 7.17, 28.46], [-9.39, 5.46, 28.78], [-7.22, 2.87, 26.92], [-6.54, 5.98, 29.15], [-8.26, 2.85, 30.01], [-5.2, 1.17, 28.79], [-6.67, 7.96, 26.51], [-12.34, 8.07, 39.45], [-0.42, 0.6, 37.86], [-9.75, 1.6, 37.85], [-11.75, 4.8, 37.86], [-12.69, 1.96, 38.01], [-9.97, 7.13, 38.01], [-14.36, 6.51, 38.01], [-14.84, 3.77, 36.7], [-12.34, 8.08, 36.38], [-11.68, 2.71, 34.86], [-2.28, 1.58, 34.87], [-0.43, 7.01, 34.87], [-14.46, 1.16, 34.92], [-2.25, 4.73, 34.91], [-12.77, 5.41, 34.92], [-12.34, 8.08, 33.34], [-14.85, 3.77, 33.34], [-0.44, 0.48, 31.69], [-9.88, 1.66, 32.04], [-11.71, 4.82, 31.67], [-12.75, 1.99, 31.72], [-9.83, 7.14, 31.72], [-14.42, 6.38, 31.78], [-14.75, 3.55, 30.03], [-12.1, 7.98, 29.87], [-11.01, 2.52, 28.28], [-2.46, 1.99, 28.12], [-15.08, 6.64, 28.8], [-14.54, 0.93, 28.8], [-2.23, 4.86, 28.94], [-12.51, 5.17, 28.8], [-14.17, 3.02, 26.36]], "relaxed_positions_A": [[-6.08, 0.68, 6.75], [-6.88, 6.76, 6.63], [-5.06, 2.46, 6.86], [-4.56, 6.43, 7.15], [-7.22, 4.0, 7.25], [-3.28, 1.75, 7.73], [-2.95, 5.37, 7.79], [-0.78, 1.45, 7.99], [-1.68, 7.02, 7.97], [-5.55, 2.58, 9.0], [-4.36, 8.35, 8.95], [-6.71, 4.32, 9.3], [-6.91, 8.16, 9.46], [-3.62, 5.55, 9.79], [-0.7, 3.18, 10.1], [-0.92, 7.07, 10.27], [-3.23, 2.9, 10.53], [-2.04, 0.2, 10.55], [-5.77, 4.08, 11.59], [-6.96, 1.34, 11.63], [-4.69, 5.86, 11.86], [-4.44, 1.11, 12.02], [-7.54, 7.27, 12.35], [-3.11, 4.82, 12.68], [-2.85, 0.07, 12.84], [-0.58, 4.58, 13.07], [-1.77, 1.85, 13.11], [-5.54, 5.74, 14.13], [-4.35, 3.0, 14.17], [-6.62, 7.52, 14.4], [-6.88, 2.77, 14.56], [-3.77, 0.31, 14.89], [-0.66, 6.48, 15.22], [-0.92, 1.73, 15.38], [-3.19, 6.24, 15.61], [-2.0, 3.51, 15.65], [-5.77, 7.4, 16.67], [-6.96, 4.66, 16.71], [-4.69, 0.56, 16.94], [-4.44, 4.43, 17.09], [-7.54, 1.97, 17.43], [-3.11, 8.14, 17.76], [-2.85, 3.39, 17.92], [-0.58, 7.9, 18.15], [-1.77, 5.17, 18.19], [-5.54, 0.44, 19.21], [-4.35, 6.33, 19.25], [-6.62, 2.22, 19.48], [-6.88, 6.09, 19.63], [-3.77, 3.64, 19.97], [-0.66, 1.18, 20.3], [-0.92, 5.05, 20.46], [-3.24, 1.02, 20.72], [-2.04, 6.82, 20.73], [-5.76, 2.14, 21.83], [-6.96, 7.86, 21.79], [-4.81, 3.99, 21.94], [-4.46, 7.59, 21.96], [-7.38, 5.05, 22.5], [-3.29, 3.21, 23.09], [-2.69, 6.93, 22.81], [-0.73, 2.62, 23.29], [-1.97, 0.21, 22.97], [-6.04, 3.91, 25.22], [-4.21, 1.21, 24.69], [-7.48, 5.44, 24.73], [-6.93, 1.22, 25.47], [-4.54, 7.42, 26.32], [-0.62, 4.37, 25.39], [-0.78, 8.49, 26.42], [-3.4, 4.81, 25.66], [-2.96, 2.52, 26.28], [-13.63, 0.68, 6.75], [-14.43, 6.76, 6.63], [-12.61, 2.46, 6.86], [-12.11, 6.43, 7.15], [-14.77, 4.0, 7.25], [-10.82, 1.75, 7.73], [-10.5, 5.37, 7.79], [-8.33, 1.45, 7.99], [-9.22, 7.02, 7.97], [-13.09, 2.58, 9.0], [-11.9, 8.35, 8.95], [-14.25, 4.32, 9.3], [-14.46, 8.16, 9.46], [-11.16, 5.55, 9.79], [-8.25, 3.18, 10.1], [-8.46, 7.07, 10.27], [-10.78, 2.9, 10.53], [-9.58, 0.2, 10.55], [-13.32, 4.08, 11.59], [-14.5, 1.34, 11.63], [-12.24, 5.86, 11.86], [-11.98, 1.11, 12.02], [0.0, 7.27, 12.35], [-10.65, 4.82, 12.68], [-10.39, 0.07, 12.84], [-8.12, 4.58, 13.07], [-9.31, 1.85, 13.11], [-13.08, 5.74, 14.13], [-11.9, 3.0, 14.17], [-14.16, 7.52, 14.4], [-14.42, 2.77, 14.56], [-11.31, 0.31, 14.89], [-8.21, 6.48, 15.22], [-8.47, 1.73, 15.38], [-10.73, 6.24, 15.61], [-9.54, 3.51, 15.65], [-13.32, 7.4, 16.67], [-14.5, 4.66, 16.71], [-12.24, 0.56, 16.94], [-11.98, 4.43, 17.09], [0.0, 1.97, 17.43], [-10.65, 8.14, 17.76], [-10.39, 3.39, 17.92], [-8.12, 7.9, 18.15], [-9.31, 5.17, 18.19], [-13.08, 0.44, 19.21], [-11.9, 6.33, 19.25], [-14.16, 2.22, 19.48], [-14.42, 6.09, 19.63], [-11.31, 3.64, 19.97], [-8.21, 1.18, 20.3], [-8.47, 5.05, 20.46], [-10.72, 1.02, 20.68], [-9.37, 6.89, 20.65], [-13.34, 2.1, 21.8], [-14.39, 8.1, 21.77], [-12.28, 3.88, 22.09], [-11.96, 7.56, 21.59], [-0.29, 5.58, 22.55], [-10.7, 2.98, 23.05], [-10.48, 6.83, 22.82], [-8.16, 2.32, 23.27], [-9.59, 0.08, 23.07], [-13.29, 4.02, 24.31], [-11.88, 0.84, 24.58], [-14.43, 5.83, 24.54], [-14.48, 1.28, 25.05], [-12.06, 6.88, 24.34], [-9.38, 3.65, 27.34], [-9.78, 8.27, 27.49], [-11.0, 4.76, 25.46], [-12.05, 2.6, 26.43], [-4.76, 3.75, 39.41], [-7.92, 4.9, 37.82], [-2.18, 5.9, 37.81], [-4.17, 0.47, 37.82], [-5.11, 6.26, 37.98], [-2.39, 2.81, 37.97], [-6.78, 2.19, 37.98], [-7.26, 8.07, 36.67], [-4.76, 3.76, 36.34], [-4.1, 7.01, 34.82], [-9.78, 5.88, 34.83], [-7.93, 2.69, 34.83], [-6.88, 5.46, 34.88], [-9.76, 0.41, 34.87], [-5.19, 1.09, 34.88], [-4.77, 3.76, 33.3], [-7.27, 8.06, 33.3], [-7.85, 4.95, 31.86], [-2.24, 5.89, 31.72], [-4.2, 0.6, 31.59], [-5.17, 6.43, 31.71], [-2.26, 2.83, 31.69], [-6.88, 2.12, 32.0], [-7.51, 8.42, 29.85], [-5.07, 3.82, 29.93], [-3.99, 7.18, 28.38], [-9.32, 5.37, 28.67], [-7.21, 2.9, 26.88], [-6.58, 5.85, 28.58], [-8.22, 2.77, 29.95], [-5.22, 1.19, 28.74], [-6.62, 7.99, 26.47], [-12.3, 8.06, 39.41], [-0.38, 0.59, 37.82], [-9.72, 1.59, 37.81], [-11.72, 4.78, 37.82], [-12.66, 1.95, 37.98], [-9.93, 7.12, 37.97], [-14.32, 6.5, 37.98], [-14.8, 3.76, 36.67], [-12.31, 8.07, 36.34], [-11.64, 2.7, 34.82], [-2.24, 1.57, 34.83], [-0.39, 7.0, 34.83], [-14.43, 1.15, 34.88], [-2.22, 4.72, 34.87], [-12.74, 5.4, 34.88], [-12.31, 8.07, 33.3], [-14.81, 3.75, 33.3], [-0.4, 0.48, 31.64], [-9.84, 1.62, 31.99], [-11.7, 4.8, 31.65], [-12.72, 1.97, 31.66], [-9.79, 7.12, 31.68], [-14.37, 6.37, 31.75], [-14.73, 3.53, 29.99], [-12.06, 7.91, 29.78], [-11.04, 2.47, 28.23], [-2.44, 1.96, 28.17], [-15.08, 6.61, 28.76], [-14.46, 0.92, 28.74], [-2.21, 4.84, 28.92], [-12.52, 5.15, 28.71], [-14.18, 2.97, 26.32]], "largest_force_eV_per_A": 0.077}, "notes_on_the_results": {"warnings": ["The Fermi level has reached r²SCAN's own conduction band, whose carriers hold it back, so the barriers are less sure. The edges are read just behind the relaxed atoms.", "The joined cell has rearranged, moving an atom of O in Ba₂Bi₂O₅ by 2.8 Å and an atom of Ge in Y₅Ge₃ by 3.2 Å, and another search could end elsewhere.", "The crystals have begun to react or mix, and the values include that. These atoms have lost at least half of their shortest bonds to their own crystal, and are bonded to the other: 5 O of Ba₂Bi₂O₅ (from Bi to Y), 1 Bi of Ba₂Bi₂O₅ (from O to Ge) and 1 Bi of Ba₂Bi₂O₅ (from O to Y).", "In the joined cell, through much of the slab of Y₅Ge₃, some distances between neighbours have changed by about 0.4 Å beyond any strain, so it may no longer have the structure that is named."]}, "run_times": ["structure search with the learned potential PET-MAD and D3 (208 atoms): 1,067 s on 16 vCPUs (AMD EPYC).", "r²SCAN+rVV10 potentials and edges of a bulk crystal in our DFT code (18 atoms): 12 s on 16 vCPUs (Intel Xeon).", "HSE06 band edges of a bulk crystal in our DFT code (18 atoms): 12 s on 60 vCPUs (AMD EPYC).", "r²SCAN+rVV10 relaxation of a slab in our DFT code, 8 runs (64 to 208 atoms): 85 to 3,679 s each on 16 vCPUs (Intel Xeon).", "r²SCAN+rVV10 single point of a slab in our DFT code, 3 runs (208 atoms): 190 to 273 s each on 60 vCPUs (AMD EPYC, Intel Xeon).", "r²SCAN+rVV10 single point of a slab in our DFT code, 4 runs (64 to 144 atoms): 61 to 198 s each on 16 vCPUs (AMD EPYC, Intel Xeon)."]}